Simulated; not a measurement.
{"formula": "Na4OsN3", "space_group": "Cc", "property": "orbital make-up of the electronic states", "method": {"name": "r²SCAN, with Löwdin's projections of the states", "program": "our DFT code", "known_error": "In our tests on 61 crystals, our DFT code and VASP agreed within 0.05 eV on a centre and 1 point on a share nine times in ten, but another choice of orbitals often changes a share by 10 to 60% of itself, and typically moves a centre by 0.1 eV, or by 0.3 for an early metal's d and 0.7 for a metal's p."}, "notes": ["Our DFT code projects the states on free atoms' orbitals, made orthogonal by Löwdin's method, and our own script averages over energy, so counts and shares are approximate.", "A shell's centre is the mean energy of the middle 80% of its filled states, over all its element's atoms, and its marks are the means around their 10% and 90% points. Its count includes its share of the bonds, so a formally empty shell has one too.", "What a shell has below the lowest energy that is counted, as in the 2s bands of N, O and F, is left out, so its count can be short.", "Energies are from the valence-band top, and states are counted down to −12 eV. A shell may have gaps between its marks, so its centre is a mean and needn't be a level. Weight in a distant band can pull a mark far out, and the centre too.", "The shares of the highest filled and the lowest empty state are means over any states that are degenerate with them. Those within 0.3 eV can differ, since a flatter band nearby can outweigh that state.", "The rest of the states lies in shells that aren't named, such as most elements' outer s, or in no orbital, as between the atoms. Most metals' empty p shells aren't projected on, so their neighbours' counts and shares take in part of that weight.", "These states are calculated without spin–orbit coupling, which would split Os 5d.", "The remaining notes are on the crystal's structure and ground state.", "r²SCAN can choose the wrong magnetic order, or give one to a crystal that really has none."], "caution": "The crystal's structure or ground state is in some doubt; see the notes after the results.", "values": {"filled_shells": {"Os 5d": {"electrons_per_atom": 5.7, "centre_eV": -4.72, "lower_mark_eV": -6.2, "upper_mark_eV": -1.6}, "N 2p": {"electrons_per_atom": 4.3, "centre_eV": -3.74, "lower_mark_eV": -5.9, "upper_mark_eV": -1.9}}, "shares_within_0.3_eV_of_the_valence_band_top_percent": {"N 2p": 50, "Os 5d": 43, "the rest": 7}, "shares_within_0.3_eV_of_the_conduction_band_bottom_percent": {"Os 5d": 45, "N 2p": 44, "the rest": 11}, "shares_of_the_highest_filled_state_percent": {"N 2p": 51, "Os 5d": 44, "the rest": 6}, "shares_of_the_lowest_empty_state_percent": {"Os 5d": 47, "N 2p": 44, "the rest": 10}}, "structure": {"cell": {"a": 10.872, "b": 5.966, "c": 8.691, "beta": 114.33}, "sites": [["Na", "4a", 0, 0.1541, 0], ["Na", "4a", 0.0754, 0.3072, 0.6764], ["Na", "4a", 0.1909, 0.1659, 0.4051], ["Na", "4a", 0.2767, 0.3282, 0.0672], ["Os", "4a", 0.4051, 0.156, 0.7871], ["N", "4a", 0.0606, 0.5003, 0.9151], ["N", "4a", 0.2472, 0.0143, 0.6935], ["N", "4a", 0.446, 0.4316, 0.7409]], "relaxed_in": "r²SCAN", "starting_structure": "a guess, made by putting other elements into another crystal's structure, and relaxing or resizing it with learned potentials"}, "ground_state": {"method": "r²SCAN", "program": "our DFT code", "energy_above_hull_meV_per_atom": 12, "magnetic_order": "antiferromagnetic"}, "notes_on_the_results": {"notes": ["The remaining notes are on the crystal's structure and ground state.", "Where a spin is spread over several atoms, as here, the gap in r²SCAN was typically about half of HSE06's in our tests."]}, "run_times": {"this_property": ["Our DFT code, r²SCAN single point with density of states (16 atoms, 6×6×6 k-mesh, 12×12×12 k-mesh for the density of states, spin-polarised): 10 min on 16 vCPUs (Intel Xeon)."]}}